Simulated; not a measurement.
{"material": "amorphous Al₆₇Sc₂₄Si₉ oxide", "family": "silicate, aluminate and oxynitride glasses", "design": {"Al": 67, "Mg": 0, "Sr": 0, "La": 0, "Y": 0, "Sc": 24, "Ta": 0, "Ti": 0, "nitrogen": 0}, "nominal_atomic_percent": {"Al": 26.33, "Sc": 9.43, "Si": 3.54, "O": 60.71}, "method": "One small cell of this glass, which a learned potential quenched from the melt. r²SCAN in the DFT code relaxed the atoms without spin, in a cell whose volume the potential had set, and HSE06 was run on the result. A gap lies between a cell's highest filled and lowest empty levels at Γ, so tail and defect states count. The formation energy is from the elements' crystals and O₂ and N₂ molecules, with no correction. The quench is many orders of magnitude faster than any real melt's, and the glass has no hydrogen or pores, so a deposited film may be denser or lighter. This composition may crystallise or unmix when it is really melted.", "check_against_measurements": "None of these values has been checked against measurements.", "atoms_in_the_cell": {"Al": 22, "O": 49, "Sc": 8, "Si": 2}, "shows_crystalline_order": false, "formation_energy_ev_per_atom": -3.226, "r2scan_gap_ev": 4.227, "hse06_gap_ev": 5.367, "relaxation": {"converged": true, "steps": 7, "energy_change_ev": -0.102, "largest_force_left_ev_per_angstrom": 0.039}, "structure_from_the_learned_potential": {"cubic_cell_side_angstrom": 9.836, "positions_angstrom": {"Al": [[5.733, 8.262, 2.872], [8.398, 9.334, 4.908], [1.976, 6.433, 5.12], [6.648, 1.618, 6.969], [5.823, 3.685, 9.326], [0.507, 8.2, 7.539], [2.611, 8.32, 2.68], [7.552, 6.027, 3.48], [6.127, 3.306, 4.14], [0.419, 5.825, 2.097], [6.788, 8.702, 7.72], [8.847, 6.858, 5.83], [0.758, 7.892, 0.376], [5.213, 6.246, 5.207], [4.994, 6.382, 1.045], [4.38, 3.272, 1.888], [2.442, 0.796, 0.866], [1.914, 9.467, 5.578], [9.75, 4.177, 4.206], [5.017, 9.46, 5.745], [1.111, 2.955, 1.572], [9.215, 0.883, 9.349]], "O": [[0.81, 1.586, 0.463], [0.038, 9.149, 5.886], [6.788, 2.816, 5.66], [0.849, 2.853, 3.307], [4.908, 1.225, 6.842], [3.558, 0.209, 4.937], [3.558, 5.966, 5.838], [5.537, 2.523, 0.76], [9.222, 6.8, 0.869], [3.86, 0.766, 9.422], [9.469, 1.655, 7.77], [8.824, 4.999, 2.795], [4.305, 3.793, 8.351], [8.029, 1.086, 0.886], [9.633, 3.37, 5.823], [0.69, 6.685, 6.337], [6.104, 5.725, 6.669], [6.055, 5.123, 4.084], [4.493, 2.815, 3.627], [8.643, 0.411, 3.483], [9.638, 9.013, 9.064], [0.934, 4.546, 0.896], [6.571, 6.867, 2.154], [8.166, 7.596, 7.327], [6.454, 8.259, 9.474], [2.419, 0.245, 2.593], [6.128, 5.408, 9.598], [6.917, 9.799, 5.869], [8.414, 5.315, 5.148], [7.187, 2.559, 2.982], [2.845, 2.479, 1.567], [5.058, 8.398, 7.208], [7.149, 0.514, 8.32], [4.331, 4.933, 1.673], [2.151, 8.991, 0.348], [3.975, 6.806, 9.408], [2.161, 8.038, 4.417], [1.205, 5.413, 3.916], [8.764, 5.112, 8.314], [6.897, 2.993, 8.163], [1.73, 1.527, 5.91], [4.228, 7.866, 2.058], [1.254, 6.96, 8.754], [1.443, 7.252, 1.96], [1.668, 3.337, 7.733], [8.146, 7.625, 4.371], [2.157, 8.967, 7.253], [5.383, 7.938, 4.591], [6.266, 0.048, 2.347]], "Sc": [[4.507, 5.733, 7.853], [0.815, 5.023, 8.732], [2.716, 1.791, 3.87], [6.054, 0.509, 0.21], [3.446, 2.077, 7.833], [7.767, 6.631, 9.417], [7.678, 4.299, 6.793], [3.471, 8.593, 8.707]], "Si": [[7.606, 1.1, 2.489], [0.642, 2.419, 6.798]]}}, "structure_relaxed_by_dft": {"cubic_cell_side_angstrom": 9.836, "positions_angstrom": {"Al": [[5.735, 8.254, 2.861], [8.407, 9.351, 4.903], [1.954, 6.431, 5.124], [6.622, 1.647, 6.962], [5.861, 3.683, 9.354], [0.518, 8.189, 7.537], [2.617, 8.3, 2.699], [7.546, 6.026, 3.477], [6.134, 3.302, 4.126], [0.42, 5.821, 2.11], [6.774, 8.71, 7.72], [8.824, 6.859, 5.828], [0.771, 7.872, 0.367], [5.204, 6.243, 5.201], [4.966, 6.364, 1.041], [4.366, 3.293, 1.882], [2.453, 0.777, 0.859], [1.925, 9.467, 5.588], [9.742, 4.172, 4.21], [5.026, 9.476, 5.731], [1.131, 2.945, 1.593], [9.248, 0.872, 9.352]], "O": [[0.819, 1.576, 0.48], [0.044, 9.175, 5.895], [6.797, 2.836, 5.651], [0.851, 2.849, 3.32], [4.88, 1.278, 6.808], [3.56, 0.211, 4.915], [3.545, 5.96, 5.842], [5.544, 2.534, 0.786], [9.233, 6.764, 0.842], [3.869, 0.769, 9.408], [9.512, 1.658, 7.791], [8.813, 4.988, 2.79], [4.311, 3.778, 8.416], [8.038, 1.07, 0.884], [9.628, 3.364, 5.826], [0.666, 6.696, 6.327], [6.072, 5.718, 6.683], [6.047, 5.121, 4.079], [4.509, 2.798, 3.609], [8.689, 0.414, 3.469], [9.64, 8.999, 9.069], [0.943, 4.531, 0.923], [6.566, 6.859, 2.151], [8.144, 7.61, 7.318], [6.449, 8.295, 9.483], [2.418, 0.222, 2.583], [6.145, 5.396, 9.646], [6.911, 0.007, 5.833], [8.401, 5.317, 5.143], [7.213, 2.549, 2.983], [2.854, 2.449, 1.594], [5.062, 8.446, 7.201], [7.131, 0.525, 8.299], [4.256, 4.957, 1.709], [2.158, 8.982, 0.314], [4.009, 6.787, 9.364], [2.163, 8.032, 4.428], [1.183, 5.422, 3.915], [8.738, 5.139, 8.319], [6.891, 3.014, 8.15], [1.752, 1.534, 5.93], [4.229, 7.869, 2.042], [1.254, 6.931, 8.743], [1.438, 7.259, 1.953], [1.667, 3.375, 7.734], [8.132, 7.639, 4.376], [2.176, 8.929, 7.245], [5.361, 7.938, 4.579], [6.287, 0.044, 2.356]], "Sc": [[4.449, 5.676, 7.818], [0.764, 5.018, 8.787], [2.744, 1.771, 3.846], [6.078, 0.505, 0.203], [3.453, 2.103, 7.833], [7.745, 6.643, 9.441], [7.675, 4.311, 6.787], [3.493, 8.58, 8.707]], "Si": [[7.628, 1.088, 2.491], [0.664, 2.436, 6.804]]}}, "run_times": ["a learned potential's quench at 7 K/ps in LAMMPS, 4 melts to a run, 4 runs (400 to 402 atoms): 3,251 to 5,290 s each on 4 vCPUs (AMD EPYC, Intel Xeon).", "a learned potential's quench of 6 small cells in LAMMPS (79 atoms): 354 s on 4 vCPUs (AMD EPYC).", "r²SCAN relaxation, 6 runs (79 to 81 atoms): 24 to 52 s each on 16 vCPUs (AMD EPYC, Intel Xeon).", "r²SCAN single point, 6 runs (79 to 81 atoms): 5 to 12 s each on 16 vCPUs (AMD EPYC, Intel Xeon).", "HSE06 single point, 6 runs (79 to 81 atoms): 11 to 19 s each on 16 vCPUs (AMD EPYC, Intel Xeon)."]}